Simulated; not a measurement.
{"material": "P2/c ZnWO₄(010) on Pnma Ca₂Ge(100)", "family": "junctions of semiconductors and insulators", "design": {"substrate": "Ca2Ge", "film": "ZnWO4", "fit": 1}, "method": "One abrupt interface between two stoichiometric slabs in vacuum, at 0 K, with the film strained to the substrate. Indices are on the axes of each space group's standard setting. Each crystal was relaxed beforehand in r²SCAN+rVV10 in VASP. The learned potential PET-MAD ranked its faces and endings, and with D3 chose the arrangement, and but for magnetic metals and some other magnets set the film's thinning and inner displacements and each slab's far face, which DFT holds as they are. r²SCAN+rVV10 in our DFT code (PAW, 480 eV, dipole correction) relaxed up to 6 Å on each side of the interface, and the same atoms of each slab alone, for up to three pairs of endings. The values are those of the pair with the highest work of separation less the cost of its two cuts, which is the potential's less what the bare slabs gain in DFT. Band edges are those of the unstrained bulk crystals in HSE06, plus any spin–orbit shift from r²SCAN in VASP, lined up by the atoms' potentials in each slab's middle, and followed to the interface along any field there.", "check_against_measurements": {"summary": "The valence offsets were compared with published measurements on 103 pairs, whatever face was measured, and the conduction offsets on 40, many of them derived from measured gaps. They were 0.91 and 0.93 eV off (root mean square). Half of the valence offsets were within 0.38 eV, but 19 missed by over 1 eV, and the worst by 3.9 eV. Sorted afterwards, those with a face that is said to be made neutral by a partly filled plane, or with a warning of a field, did no better than predicting no change, and those with a gap of over 6 eV were about 1.2 eV off. The work and the dipole are unchecked. About a fifth of the library was added after this comparison: most of its magnets, ordered alloys and semimetals, every crystal of over 24 atoms, and those with Pr, Nd or a noble gas.", "properties": {"valence offset": {"bar": "missed, with a mean error in a change of 0.92 eV, against a bar of 0.35 and 1.76 for predicting no change", "least_change_taken_as_resolved": "0.95 eV"}, "conduction offset": {"bar": "missed, with a mean error in a change of 0.70 eV, against a bar of 0.35 and 1.42 for predicting no change", "least_change_taken_as_resolved": "0.95 eV"}}}, "warnings": ["Nothing tests how far the two crystals would react in time, or whether this interface could be grown. Other faces, endings or oxygen contents can give very different values."], "caution": "Some of these results are doubtful; see the notes after them.", "substrate": {"formula": "Ca2Ge", "space_group": "Pnma", "lattice_lengths_A": [7.615, 4.823, 8.999], "face": "(100)", "cells_in_the_ending": 1, "outer_planes_before_relaxing": "Ca, Ca at 1.0 Å, Ge₂ at 1.8 Å, Ca at 2.5 Å (the cut goes through a plane of Ca₂, and leaves it partly filled, with Ca)", "on_the_relaxed_bare_face": "each element's outermost atom lies at a depth of 0.0 Å for Ca and 1.1 Å for Ge", "hse06_gap_eV": 0.69, "r2scan_rvv10_gap_without_spin_orbit_coupling_eV": 0.56, "spin_orbit_coupling_included": true, "bare_ionisation_energy_eV": 2.42, "bare_electron_affinity_eV": 1.73}, "film": {"formula": "ZnWO4", "space_group": "P2/c", "lattice_lengths_A": [4.661, 5.689, 4.908], "face": "(010)", "cells_in_the_ending": 1, "outer_planes_before_relaxing": "O₂, Zn at 0.3 Å, W at 1.1 Å, O₂ at 1.6 Å", "on_the_relaxed_bare_face": "each element's outermost atom lies at a depth of 0.0 Å for O, 0.5 Å for Zn and 1.1 Å for W", "note": "The lattice lengths are the unstrained crystal's, and the bare levels the strained film's.", "hse06_gap_eV": 4.35, "r2scan_rvv10_gap_without_spin_orbit_coupling_eV": 3.26, "spin_orbit_coupling_included": true, "bare_ionisation_energy_eV": 8.04, "bare_electron_affinity_eV": 3.69}, "fit": "2 cells of ZnWO₄(010) on 1 of Ca₂Ge(100), with [001] along [010], in 43.4 Å² and 132 atoms; the film is strained by −1.7% and −3.6% in the plane and +3.0% along its normal", "values": {"valence_offset_eV": -4.17, "conduction_offset_eV": -0.51, "work_of_separation_J_per_m2": 1.21, "shortest_distance_across_A": 2.27, "interface_dipole_eV": 1.45, "alignment": "staggered (type II), with the lower conduction edge in ZnWO₄ and the higher valence edge in Ca₂Ge"}, "standard_errors": {"valence_offset_eV": 0.2, "conduction_offset_eV": 0.2, "interface_dipole_eV": 0.2}, "definitions": {"valence_offset_eV": "The film's valence edge less the substrate's.", "conduction_offset_eV": "The film's conduction edge less the substrate's.", "work_of_separation_J_per_m2": "The energy to part the interface into two relaxed slabs, with the film still strained.", "shortest_distance_across_A": "The shortest distance between an atom of the substrate and one of the film.", "interface_dipole_eV": "How far joining raises the film's levels against the substrate's, from where a common vacuum level puts them.", "standard_errors": "Rough allowances for tied endings, a field in a slab, charge in r²SCAN's bands or a semimetal's gap on the k-mesh. They aren't statistical, and leave out the method's own error."}, "search": ["the learned potential PET-MAD, with D3's dispersion, relaxed 32 placings, and has a work of separation of 1.38 J/m² for this one", "Ca₂Ge ends, before relaxing and in one cell of its face, in Ca, Ca at 1.0 Å, Ge₂ at 1.8 Å, Ca at 2.5 Å (the cut goes through a plane of Ca₂, and leaves it partly filled, with Ca)", "ZnWO₄ ends, before relaxing and in one cell of its face, in O₂, Zn at 0.3 Å, W at 1.1 Å, O₂ at 1.6 Å"], "other_endings": [], "bonding": "shortest distance across 2.27 Å (O–Ca, the film's atom first); contacts within 1.17 times their covalent radii and 0.7 Å of both atoms' shortest: O–Ca 9.2 per nm² at 2.27–2.52 Å, Zn–Ge 2.3 per nm² at 2.57 Å", "structure": {"cell_A": [[4.823, 0.0, 0.0], [0.0, 8.999, 0.0], [0.0, 0.0, 60.48]], "symbols": "Ca Ca Ge Ge Ca Ca Ca Ca Ge Ge Ca Ca Ca Ca Ge Ge Ca Ca Ca Ca Ge Ge Ca Ca Ca Ca Ge Ge Ca Ca Ca Ca Ge Ge Ca Ca O O Zn W O O O O W Zn O O O O Zn W O O O O W Zn O O O O Zn W O O O O W Zn O O O O Zn W O O O O W Zn O O O O Zn W O O O O W Zn O O O O Zn W O O O O W Zn O O O O Zn W O O O O W Zn O O O O Zn W O O O O W Zn O O", "substrate_atoms": 36, "positions_from_the_learned_potential_A": [[1.2, 7.31, 7.39], [1.2, 3.65, 7.87], [3.61, 5.56, 8.49], [1.21, 0.96, 8.96], [3.62, 8.48, 9.59], [3.62, 2.9, 10.47], [1.21, 6.12, 10.84], [1.21, 0.69, 11.93], [3.62, 8.07, 12.58], [1.21, 3.57, 12.63], [3.62, 5.19, 13.33], [3.62, 1.6, 14.37], [1.21, 7.39, 14.65], [1.21, 3.81, 15.68], [3.62, 5.43, 16.39], [1.21, 0.93, 16.44], [3.62, 8.31, 17.14], [3.62, 2.89, 18.18], [1.21, 6.1, 18.46], [1.21, 0.69, 19.49], [3.62, 8.07, 20.19], [1.21, 3.57, 20.25], [3.62, 5.19, 20.95], [3.62, 1.6, 21.98], [1.21, 7.39, 22.27], [1.21, 3.81, 23.3], [3.62, 5.43, 24.0], [1.2, 0.96, 23.94], [3.62, 8.34, 24.63], [3.62, 3.02, 25.94], [1.17, 6.11, 26.25], [1.23, 0.53, 26.96], [3.63, 7.97, 27.48], [1.2, 3.44, 28.22], [3.5, 5.46, 29.08], [3.7, 1.54, 29.24], [2.09, 0.17, 53.09], [0.3, 2.36, 53.09], [3.6, 8.01, 52.6], [1.19, 1.26, 52.0], [4.53, 0.24, 51.45], [2.67, 2.29, 51.45], [0.29, 2.28, 50.29], [2.09, 0.25, 50.28], [3.6, 1.27, 49.79], [1.19, 3.51, 48.98], [2.85, 2.42, 48.66], [4.35, 0.11, 48.66], [1.93, 0.12, 47.23], [0.45, 2.41, 47.23], [3.6, 8.01, 46.94], [1.19, 1.26, 46.08], [4.49, 0.25, 45.62], [2.72, 2.28, 45.62], [0.3, 2.28, 44.43], [2.08, 0.25, 44.42], [3.6, 1.26, 43.97], [1.19, 3.51, 43.11], [2.86, 2.41, 42.81], [4.34, 0.12, 42.81], [1.93, 0.12, 41.37], [0.45, 2.41, 41.38], [3.6, 8.01, 41.08], [1.19, 1.26, 40.22], [4.49, 0.25, 39.76], [2.72, 2.28, 39.76], [0.3, 2.28, 38.57], [2.08, 0.25, 38.56], [3.6, 1.26, 38.11], [1.19, 3.51, 37.25], [2.86, 2.41, 36.95], [4.34, 0.12, 36.95], [1.96, 0.12, 35.5], [0.48, 2.43, 35.49], [3.6, 8.0, 35.28], [1.26, 1.3, 34.37], [4.56, 0.25, 33.91], [2.81, 2.28, 33.94], [0.41, 2.32, 32.68], [2.17, 0.24, 32.73], [3.72, 1.27, 32.35], [1.19, 3.53, 31.05], [2.9, 2.36, 31.17], [4.54, 0.23, 31.06], [2.09, 4.67, 53.09], [0.3, 6.86, 53.09], [3.6, 3.51, 52.6], [1.19, 5.76, 52.0], [4.53, 4.74, 51.45], [2.67, 6.79, 51.45], [0.29, 6.78, 50.29], [2.09, 4.75, 50.28], [3.6, 5.76, 49.79], [1.19, 8.01, 48.98], [2.85, 6.92, 48.66], [4.35, 4.61, 48.66], [1.93, 4.62, 47.23], [0.45, 6.91, 47.23], [3.6, 3.51, 46.94], [1.19, 5.76, 46.08], [4.49, 4.75, 45.62], [2.72, 6.78, 45.62], [0.3, 6.78, 44.43], [2.08, 4.75, 44.42], [3.6, 5.76, 43.97], [1.19, 8.01, 43.11], [2.86, 6.91, 42.81], [4.34, 4.62, 42.81], [1.93, 4.62, 41.37], [0.45, 6.91, 41.38], [3.6, 3.51, 41.08], [1.19, 5.76, 40.22], [4.49, 4.75, 39.76], [2.72, 6.78, 39.76], [0.3, 6.78, 38.57], [2.08, 4.75, 38.56], [3.6, 5.76, 38.11], [1.19, 8.01, 37.25], [2.86, 6.91, 36.95], [4.34, 4.62, 36.95], [1.91, 4.61, 35.46], [0.42, 6.9, 35.47], [3.61, 3.53, 35.33], [1.12, 5.73, 34.33], [4.39, 4.76, 33.89], [2.64, 6.78, 33.86], [0.2, 6.8, 32.69], [1.97, 4.72, 32.63], [3.48, 5.78, 32.28], [1.2, 8.03, 31.58], [2.67, 6.83, 31.01], [4.29, 4.7, 31.09]], "relaxed_positions_A": [[1.2, 7.31, 7.39], [1.2, 3.65, 7.87], [3.61, 5.56, 8.49], [1.21, 0.96, 8.96], [3.62, 8.48, 9.59], [3.62, 2.9, 10.47], [1.21, 6.12, 10.84], [1.21, 0.69, 11.93], [3.62, 8.07, 12.58], [1.21, 3.57, 12.63], [3.62, 5.19, 13.33], [3.62, 1.6, 14.37], [1.21, 7.39, 14.65], [1.21, 3.81, 15.68], [3.62, 5.43, 16.39], [1.21, 0.93, 16.44], [3.62, 8.31, 17.14], [3.62, 2.89, 18.18], [1.21, 6.1, 18.46], [1.21, 0.69, 19.49], [3.62, 8.07, 20.19], [1.21, 3.57, 20.25], [3.62, 5.19, 20.95], [3.62, 1.6, 21.98], [1.21, 7.39, 22.27], [1.21, 3.81, 23.3], [3.62, 5.43, 24.0], [1.21, 0.98, 23.99], [3.63, 8.31, 24.63], [3.63, 2.97, 25.88], [1.17, 6.11, 26.25], [1.25, 0.53, 26.98], [3.66, 8.01, 27.51], [1.23, 3.45, 28.2], [3.51, 5.55, 29.06], [3.73, 1.51, 29.25], [2.07, 0.15, 53.13], [0.29, 2.33, 53.13], [3.59, 7.99, 52.64], [1.18, 1.24, 52.04], [4.52, 0.21, 51.49], [2.66, 2.27, 51.49], [0.27, 2.25, 50.33], [2.08, 0.23, 50.32], [3.59, 1.24, 49.83], [1.18, 3.49, 49.02], [2.84, 2.4, 48.7], [4.34, 0.09, 48.7], [1.92, 0.1, 47.27], [0.44, 2.39, 47.28], [3.59, 7.99, 46.98], [1.18, 1.24, 46.12], [4.47, 0.22, 45.66], [2.7, 2.25, 45.66], [0.29, 2.26, 44.47], [2.06, 0.22, 44.46], [3.59, 1.24, 44.01], [1.18, 3.49, 43.15], [2.85, 2.39, 42.85], [4.33, 0.1, 42.85], [1.92, 0.1, 41.41], [0.44, 2.39, 41.42], [3.59, 7.99, 41.12], [1.18, 1.24, 40.26], [4.47, 0.22, 39.8], [2.7, 2.25, 39.8], [0.29, 2.26, 38.61], [2.06, 0.22, 38.6], [3.59, 1.24, 38.15], [1.18, 3.49, 37.29], [2.85, 2.39, 36.99], [4.33, 0.1, 36.99], [1.95, 0.08, 35.57], [0.45, 2.4, 35.56], [3.58, 7.97, 35.23], [1.23, 1.26, 34.43], [4.54, 0.21, 33.96], [2.78, 2.25, 33.99], [0.35, 2.31, 32.79], [2.15, 0.24, 32.79], [3.69, 1.3, 32.37], [1.25, 3.6, 30.77], [2.88, 2.35, 31.17], [4.51, 0.23, 31.13], [2.07, 4.65, 53.13], [0.29, 6.83, 53.13], [3.59, 3.49, 52.64], [1.18, 5.74, 52.04], [4.52, 4.71, 51.49], [2.66, 6.77, 51.49], [0.27, 6.75, 50.33], [2.08, 4.73, 50.32], [3.59, 5.74, 49.83], [1.18, 7.99, 49.02], [2.84, 6.9, 48.7], [4.34, 4.59, 48.7], [1.92, 4.59, 47.27], [0.44, 6.89, 47.28], [3.59, 3.49, 46.98], [1.18, 5.74, 46.12], [4.47, 4.72, 45.66], [2.7, 6.75, 45.66], [0.29, 6.76, 44.47], [2.06, 4.72, 44.46], [3.59, 5.74, 44.01], [1.18, 7.99, 43.15], [2.85, 6.89, 42.85], [4.33, 4.6, 42.85], [1.92, 4.59, 41.41], [0.44, 6.89, 41.42], [3.59, 3.49, 41.12], [1.18, 5.74, 40.26], [4.47, 4.72, 39.8], [2.7, 6.75, 39.8], [0.29, 6.76, 38.61], [2.06, 4.72, 38.6], [3.59, 5.74, 38.15], [1.18, 7.99, 37.29], [2.85, 6.89, 36.99], [4.33, 4.6, 36.99], [1.9, 4.59, 35.5], [0.4, 6.88, 35.52], [3.6, 3.52, 35.3], [1.12, 5.72, 34.37], [4.4, 4.74, 33.91], [2.63, 6.76, 33.9], [0.2, 6.77, 32.73], [1.99, 4.7, 32.66], [3.49, 5.73, 32.27], [1.18, 8.02, 31.62], [2.68, 6.83, 31.06], [4.29, 4.69, 31.06]], "largest_force_eV_per_A": 0.068}, "notes_on_the_results": {"warnings": ["Ca₂Ge's bare levels, and so the dipole, are those of its partly filled plane, and may be far from a real surface's. So may the line-up, where the crystals hardly bond.", "In r²SCAN's narrower gaps the two crystals' bands overlap, so charge that passes between them may make the offsets too small."]}, "run_times": ["structure search with the learned potential PET-MAD and D3 (132 atoms): 385 s on 16 vCPUs (AMD EPYC).", "r²SCAN+rVV10 potentials and edges of a bulk crystal in our DFT code, 2 runs (12 atoms): 6 to 11 s each on 16 vCPUs (AMD EPYC, Intel Xeon).", "HSE06 band edges of a bulk crystal in our DFT code, 2 runs (12 atoms): 9 to 10 s each on 16 vCPUs (AMD EPYC).", "r²SCAN+rVV10 relaxation of a slab in our DFT code, 3 runs (36 to 132 atoms): 41 to 327 s each on 16 vCPUs (AMD EPYC).", "r²SCAN+rVV10 single point of a slab in our DFT code, 3 runs (36 to 132 atoms): 77 to 378 s each on 16 vCPUs (AMD EPYC, Intel Xeon)."]}